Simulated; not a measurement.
{"material": "I4₁/a SrWO₄(101) on P-6m2 InSe(0001)", "family": "junctions of semiconductors and insulators", "design": {"substrate": "InSe P-6m2", "film": "SrWO4", "fit": 1}, "method": "One abrupt interface between two stoichiometric slabs in vacuum, at 0 K, with the film strained to the substrate. Indices are on the axes of each space group's standard setting. Each crystal was relaxed beforehand in r²SCAN+rVV10 in VASP. The learned potential PET-MAD ranked its faces and endings, and with D3 chose the arrangement, and but for magnetic metals and some other magnets set the film's thinning and inner displacements and each slab's far face, which DFT holds as they are. r²SCAN+rVV10 in our DFT code (PAW, 480 eV, dipole correction) relaxed up to 6 Å on each side of the interface, and the same atoms of each slab alone, for up to three pairs of endings. The values are those of the pair with the highest work of separation less the cost of its two cuts, which is the potential's less what the bare slabs gain in DFT. Band edges are those of the unstrained bulk crystals in HSE06, plus any spin–orbit shift from r²SCAN in VASP, lined up by the atoms' potentials in each slab's middle, and followed to the interface along any field there.", "check_against_measurements": {"summary": "The valence offsets were compared with published measurements on 103 pairs, whatever face was measured, and the conduction offsets on 40, many of them derived from measured gaps. They were 0.91 and 0.93 eV off (root mean square). Half of the valence offsets were within 0.38 eV, but 19 missed by over 1 eV, and the worst by 3.9 eV. Sorted afterwards, those with a face that is said to be made neutral by a partly filled plane, or with a warning of a field, did no better than predicting no change, and those with a gap of over 6 eV were about 1.2 eV off. The work and the dipole are unchecked. About a fifth of the library was added after this comparison: most of its magnets, ordered alloys and semimetals, every crystal of over 24 atoms, and those with Pr, Nd or a noble gas.", "properties": {"valence offset": {"bar": "missed, with a mean error in a change of 0.92 eV, against a bar of 0.35 and 1.76 for predicting no change", "least_change_taken_as_resolved": "0.95 eV"}, "conduction offset": {"bar": "missed, with a mean error in a change of 0.70 eV, against a bar of 0.35 and 1.42 for predicting no change", "least_change_taken_as_resolved": "0.95 eV"}}}, "known_limit": "Our DFT code often warns that a k-mesh, which is shifted off Γ, lacks the crystal's symmetry. For 107 bulk crystals with that warning, the HSE06 gaps were within 0.1 eV of VASP's. Its effect on the slabs is untested.", "warnings": ["Nothing tests how far the two crystals would react in time, or whether this interface could be grown. Other faces, endings or oxygen contents can give very different values."], "substrate": {"formula": "InSe", "space_group": "P-6m2", "lattice_lengths_A": [4.026, 4.026, 16.891], "face": "(0001)", "cells_in_the_ending": 1, "outer_planes_before_relaxing": "Se, In at 1.3 Å", "on_the_relaxed_bare_face": "each element's outermost atom lies at a depth of 0.0 Å for Se and 1.3 Å for In", "hse06_gap_eV": 1.1, "r2scan_rvv10_gap_without_spin_orbit_coupling_eV": 0.79, "spin_orbit_coupling_included": true, "bare_ionisation_energy_eV": 5.66, "bare_electron_affinity_eV": 4.56}, "film": {"formula": "SrWO4", "space_group": "I4_1/a", "lattice_lengths_A": [5.406, 5.406, 11.843], "face": "(101)", "cells_in_the_ending": 1, "outer_planes_before_relaxing": "SrO, O at 0.5 Å, O at 0.9 Å, WO at 1.4 Å", "on_the_relaxed_bare_face": "each element's outermost atom lies at a depth of 0.0 Å for O, 0.3 Å for Sr and 1.2 Å for W", "note": "The lattice lengths are the unstrained crystal's, and the bare levels the strained film's.", "hse06_gap_eV": 5.95, "r2scan_rvv10_gap_without_spin_orbit_coupling_eV": 4.91, "spin_orbit_coupling_included": true, "bare_ionisation_energy_eV": 6.58, "bare_electron_affinity_eV": 0.64}, "fit": "2 cells of SrWO₄(101) on 5 of InSe(0001), with [11-1] along [1-100], in 70.2 Å² and 176 atoms; the film is strained by +3.1% and −3.3% in the plane and +0.4% along its normal", "values": {"valence_offset_eV": -1.2, "conduction_offset_eV": 3.64, "work_of_separation_J_per_m2": 0.3, "shortest_distance_across_A": 3.09, "interface_dipole_eV": -0.28, "alignment": "straddling (type I), with the lower conduction edge in InSe and the higher valence edge in InSe"}, "standard_errors": {}, "definitions": {"valence_offset_eV": "The film's valence edge less the substrate's.", "conduction_offset_eV": "The film's conduction edge less the substrate's.", "work_of_separation_J_per_m2": "The energy to part the interface into two relaxed slabs, with the film still strained.", "shortest_distance_across_A": "The shortest distance between an atom of the substrate and one of the film.", "interface_dipole_eV": "How far joining raises the film's levels against the substrate's, from where a common vacuum level puts them."}, "search": ["the learned potential PET-MAD, with D3's dispersion, relaxed 32 placings, and has a work of separation of 0.35 J/m² for this one", "InSe ends, before relaxing and in one cell of its face, in Se, In at 1.3 Å", "SrWO₄ ends, before relaxing and in one cell of its face, in SrO, O at 0.5 Å, O at 0.9 Å, WO at 1.4 Å"], "other_endings": [], "bonding": "shortest distance across 3.09 Å (O–Se, the film's atom first); contacts within 1.17 times their covalent radii and 0.7 Å of both atoms' shortest: Sr–Se 5.7 per nm² at 3.33–3.68 Å", "structure": {"cell_A": [[0.0, 6.973, 0.0], [-10.065, -3.487, 0.0], [0.0, 0.0, 67.2]], "symbols": "Se In In Se Se In In Se Se In In Se Se In In Se Se In In Se Se In In Se Se In In Se Se In In Se Se In In Se Se In In Se Se In In Se Se In In Se Se In In Se Se In In Se Se In In Se Se In In Se Se In In Se Se In In Se Se In In Se Se In In Se Sr O O O W O O W O O O Sr Sr O O O W O O W O O O Sr Sr O O O W O O W O O O Sr Sr O O O W O O W O O O Sr Sr O O O W O O W O O O Sr Sr O O O W O O W O O O Sr Sr O O O W O O W O O O Sr Sr O O O W O O W O O O Sr", "substrate_atoms": 80, "positions_from_the_learned_potential_A": [[-8.05, 0.01, 7.68], [-8.05, 2.33, 8.95], [-8.05, 2.32, 11.74], [-8.05, 0.0, 13.01], [-6.04, 1.16, 16.13], [-8.05, 0.0, 17.4], [-8.05, 0.0, 20.19], [-6.04, 1.16, 21.45], [-8.05, 0.0, 24.58], [-8.05, 2.32, 25.84], [-8.05, 2.32, 28.63], [-8.05, 0.0, 29.9], [-6.04, 1.16, 33.02], [-8.05, 0.01, 34.29], [-8.07, 0.04, 37.09], [-6.05, 1.2, 38.39], [-4.02, 0.01, 7.68], [-4.02, 2.33, 8.95], [-4.03, 2.32, 11.74], [-4.03, 0.0, 13.01], [-2.01, 1.16, 16.13], [-4.03, 0.0, 17.4], [-4.03, 0.0, 20.19], [-2.01, 1.16, 21.45], [-4.03, 0.0, 24.58], [-4.03, 2.32, 25.84], [-4.03, 2.32, 28.63], [-4.03, 0.0, 29.9], [-2.01, 1.16, 33.02], [-4.02, 0.01, 34.3], [-4.03, 0.04, 37.13], [-1.96, 1.16, 38.37], [-6.03, 3.49, 7.68], [-6.03, -1.16, 8.95], [-6.04, -1.16, 11.74], [-6.04, 3.49, 13.01], [-4.03, 4.65, 16.13], [-6.04, 3.49, 17.4], [-6.04, 3.49, 20.19], [-4.03, 4.65, 21.45], [-6.04, 3.49, 24.58], [-6.04, -1.16, 25.84], [-6.04, -1.16, 28.63], [-6.04, 3.49, 29.9], [-4.03, 4.65, 33.02], [-6.04, 3.49, 34.25], [-6.04, 3.45, 37.02], [-4.03, 4.62, 38.28], [-10.06, -3.48, 7.68], [-10.06, -1.16, 8.95], [-10.06, -1.16, 11.74], [0.0, 0.0, 13.01], [-8.05, -2.32, 16.13], [0.0, 0.0, 17.4], [0.0, 0.0, 20.19], [-8.05, -2.32, 21.45], [0.0, 0.0, 24.58], [-10.06, -1.16, 25.84], [-10.06, -1.16, 28.63], [0.0, 0.0, 29.9], [-8.05, -2.32, 33.02], [-0.0, 6.97, 34.28], [-10.06, 3.44, 37.06], [-8.03, -2.32, 38.3], [-2.01, 3.49, 7.68], [-2.01, 5.82, 8.95], [-2.01, 5.81, 11.74], [-2.01, 3.49, 13.01], [0.0, 4.65, 16.13], [-2.01, 3.49, 17.4], [-2.01, 3.49, 20.19], [0.0, 4.65, 21.45], [-2.01, 3.49, 24.58], [-2.01, 5.81, 25.84], [-2.01, 5.81, 28.63], [-2.01, 3.49, 29.9], [0.0, 4.65, 33.02], [-2.01, 3.48, 34.28], [-1.95, 3.48, 37.06], [-0.01, 4.64, 38.4], [-7.99, 2.9, 59.21], [-3.75, 3.46, 59.52], [-9.47, 0.96, 59.03], [-1.55, 6.22, 58.57], [-9.46, -0.66, 58.32], [-1.09, 2.26, 58.04], [-9.21, 3.43, 57.2], [-0.77, 6.19, 56.99], [-3.49, 4.57, 56.79], [-0.6, 4.57, 56.25], [-6.83, 1.93, 55.89], [-2.25, 2.64, 55.77], [-8.75, 0.77, 54.54], [-9.28, 3.2, 54.42], [-0.33, 2.3, 54.04], [-2.47, 3.99, 53.65], [-0.18, 0.69, 53.29], [-6.82, 1.7, 53.02], [-0.0, 4.78, 52.35], [-1.62, 4.06, 52.09], [-9.39, -2.73, 51.72], [-1.47, 2.45, 51.33], [-2.58, 5.03, 50.94], [-8.15, 2.24, 50.83], [-9.61, -1.34, 49.6], [-0.08, 4.59, 49.49], [-6.23, 1.94, 49.11], [-8.37, 3.63, 48.71], [-1.05, 5.55, 48.35], [-2.66, 4.83, 48.08], [-0.87, 2.68, 47.42], [-7.52, 3.7, 47.15], [-0.19, 5.62, 46.78], [-7.37, 2.09, 46.39], [-3.49, 2.92, 46.05], [-9.01, 0.14, 45.84], [-0.4, 0.02, 44.66], [-0.89, 2.48, 44.51], [-2.04, 5.05, 44.18], [-9.23, 1.56, 43.68], [-1.89, 3.45, 43.39], [-8.54, -2.51, 43.21], [-6.59, 2.13, 42.41], [-8.27, 1.54, 42.15], [-1.06, 3.4, 41.84], [-8.25, -0.07, 41.42], [-8.98, 2.63, 40.95], [-4.74, 3.17, 41.15], [-2.96, 1.15, 59.21], [-8.78, -1.77, 59.52], [-4.44, -0.79, 59.03], [-6.58, 0.99, 58.57], [-4.43, 4.57, 58.32], [-6.12, 4.01, 58.04], [-4.18, 1.69, 57.2], [-5.8, 0.96, 56.99], [-8.52, -0.66, 56.79], [-5.64, -0.66, 56.25], [-1.8, 0.18, 55.89], [-7.28, 4.39, 55.77], [-3.71, -0.97, 54.54], [-4.24, 1.46, 54.42], [-5.36, 4.04, 54.04], [-7.51, -1.24, 53.65], [-5.21, 2.43, 53.29], [-1.79, -0.04, 53.02], [-5.04, -0.45, 52.35], [-6.65, -1.17, 52.09], [-4.36, 2.5, 51.72], [-6.51, 4.19, 51.33], [-7.61, -0.2, 50.94], [-3.11, 0.49, 50.83], [-4.58, 3.89, 49.6], [-5.11, -0.64, 49.49], [-1.19, 0.19, 49.11], [-3.34, 1.89, 48.71], [-6.08, 0.32, 48.35], [-7.69, -0.4, 48.08], [-5.9, 4.42, 47.42], [-2.48, 1.96, 47.15], [-5.22, 0.39, 46.78], [-2.34, 0.34, 46.39], [-8.52, -2.31, 46.05], [-3.97, 5.37, 45.86], [-5.43, 1.76, 44.67], [-5.92, 4.22, 44.54], [-7.08, -0.17, 44.15], [-4.19, -0.18, 43.72], [-6.91, -1.8, 43.4], [-3.51, 2.69, 43.21], [-1.56, 0.38, 42.4], [-3.24, -0.23, 42.19], [-6.09, -1.85, 41.84], [-3.21, 5.08, 41.56], [-3.99, 0.8, 40.96], [-9.77, -2.0, 41.14]], "relaxed_positions_A": [[-8.05, 0.01, 7.68], [-8.05, 2.33, 8.95], [-8.05, 2.32, 11.74], [-8.05, 0.0, 13.01], [-6.04, 1.16, 16.13], [-8.05, 0.0, 17.4], [-8.05, 0.0, 20.19], [-6.04, 1.16, 21.45], [-8.05, 0.0, 24.58], [-8.05, 2.32, 25.84], [-8.05, 2.32, 28.63], [-8.05, 0.0, 29.9], [-6.04, 1.16, 33.02], [-8.05, 0.01, 34.3], [-8.08, 0.05, 37.1], [-6.06, 1.19, 38.39], [-4.02, 0.01, 7.68], [-4.02, 2.33, 8.95], [-4.03, 2.32, 11.74], [-4.03, 0.0, 13.01], [-2.01, 1.16, 16.13], [-4.03, 0.0, 17.4], [-4.03, 0.0, 20.19], [-2.01, 1.16, 21.45], [-4.03, 0.0, 24.58], [-4.03, 2.32, 25.84], [-4.03, 2.32, 28.63], [-4.03, 0.0, 29.9], [-2.01, 1.16, 33.02], [-4.02, 0.01, 34.31], [-4.04, 0.05, 37.14], [-1.97, 1.17, 38.35], [-6.03, 3.49, 7.68], [-6.03, -1.16, 8.95], [-6.04, -1.16, 11.74], [-6.04, 3.49, 13.01], [-4.03, 4.65, 16.13], [-6.04, 3.49, 17.4], [-6.04, 3.49, 20.19], [-4.03, 4.65, 21.45], [-6.04, 3.49, 24.58], [-6.04, -1.16, 25.84], [-6.04, -1.16, 28.63], [-6.04, 3.49, 29.9], [-4.03, 4.65, 33.02], [-6.04, 3.48, 34.26], [-6.04, 3.45, 37.02], [-4.03, 4.63, 38.27], [-10.06, -3.48, 7.68], [-10.06, -1.16, 8.95], [-10.06, -1.16, 11.74], [0.0, 0.0, 13.01], [-8.05, -2.32, 16.13], [0.0, 0.0, 17.4], [0.0, 0.0, 20.19], [-8.05, -2.32, 21.45], [0.0, 0.0, 24.58], [-10.06, -1.16, 25.84], [-10.06, -1.16, 28.63], [0.0, 0.0, 29.9], [-8.05, -2.32, 33.02], [-0.0, 6.97, 34.28], [-10.05, 3.44, 37.07], [-8.03, -2.31, 38.29], [-2.01, 3.49, 7.68], [-2.01, 5.82, 8.95], [-2.01, 5.81, 11.74], [-2.01, 3.49, 13.01], [0.0, 4.65, 16.13], [-2.01, 3.49, 17.4], [-2.01, 3.49, 20.19], [0.0, 4.65, 21.45], [-2.01, 3.49, 24.58], [-2.01, 5.81, 25.84], [-2.01, 5.81, 28.63], [-2.01, 3.49, 29.9], [0.0, 4.65, 33.02], [-2.01, 3.48, 34.28], [-1.95, 3.48, 37.06], [-0.02, 4.65, 38.4], [-7.98, 2.89, 59.17], [-3.74, 3.45, 59.48], [-9.46, 0.95, 58.99], [-1.54, 6.21, 58.53], [-9.45, -0.67, 58.28], [-1.08, 2.26, 58.0], [-9.2, 3.42, 57.16], [-0.76, 6.18, 56.95], [-3.48, 4.56, 56.75], [-0.59, 4.57, 56.21], [-6.82, 1.92, 55.86], [-2.24, 2.64, 55.73], [-8.73, 0.76, 54.5], [-9.26, 3.2, 54.38], [-0.31, 2.29, 54.0], [-2.46, 3.98, 53.61], [-0.17, 0.68, 53.25], [-6.81, 1.69, 52.98], [0.01, 4.77, 52.31], [-1.6, 4.05, 52.05], [-9.38, -2.74, 51.68], [-1.46, 2.44, 51.29], [-2.57, 5.02, 50.9], [-8.14, 2.23, 50.79], [-9.6, -1.34, 49.56], [-0.07, 4.58, 49.45], [-6.21, 1.93, 49.07], [-8.36, 3.62, 48.68], [-1.04, 5.55, 48.31], [-2.65, 4.82, 48.04], [-0.86, 2.67, 47.38], [-7.5, 3.69, 47.11], [-0.18, 5.62, 46.74], [-7.36, 2.08, 46.35], [-3.47, 2.92, 46.0], [-9.0, 0.13, 45.83], [-0.39, 0.01, 44.65], [-0.86, 2.47, 44.48], [-2.05, 5.05, 44.13], [-9.24, 1.56, 43.61], [-1.88, 3.44, 43.37], [-8.53, -2.54, 43.18], [-6.6, 2.12, 42.38], [-8.28, 1.55, 42.1], [-1.08, 3.4, 41.8], [-8.27, -0.06, 41.36], [-8.99, 2.64, 40.89], [-4.74, 3.19, 41.18], [-2.95, 1.14, 59.17], [-8.77, -1.78, 59.48], [-4.43, -0.79, 58.99], [-6.57, 0.98, 58.53], [-4.42, 4.56, 58.28], [-6.11, 4.0, 58.0], [-4.17, 1.68, 57.16], [-5.79, 0.95, 56.95], [-8.51, -0.67, 56.75], [-5.62, -0.66, 56.21], [-1.79, 0.17, 55.86], [-7.27, 4.38, 55.73], [-3.7, -0.98, 54.5], [-4.23, 1.45, 54.38], [-5.35, 4.03, 54.0], [-7.49, -1.25, 53.61], [-5.2, 2.42, 53.25], [-1.78, -0.05, 52.98], [-5.03, -0.46, 52.31], [-6.64, -1.18, 52.05], [-4.35, 2.49, 51.68], [-6.49, 4.18, 51.29], [-7.6, -0.21, 50.9], [-3.1, 0.48, 50.79], [-4.57, 3.89, 49.56], [-5.1, -0.65, 49.45], [-1.18, 0.19, 49.07], [-3.33, 1.88, 48.68], [-6.07, 0.32, 48.31], [-7.68, -0.41, 48.04], [-5.89, 4.41, 47.38], [-2.47, 1.95, 47.11], [-5.21, 0.39, 46.74], [-2.33, 0.34, 46.35], [-8.5, -2.31, 46.0], [-3.96, 5.36, 45.84], [-5.43, 1.75, 44.65], [-5.89, 4.21, 44.49], [-7.09, -0.18, 44.1], [-4.2, -0.18, 43.66], [-6.91, -1.8, 43.38], [-3.49, 2.67, 43.19], [-1.57, 0.38, 42.38], [-3.25, -0.22, 42.14], [-6.11, -1.84, 41.81], [-3.22, 5.11, 41.47], [-3.98, 0.83, 40.91], [-9.77, -2.0, 41.17]], "largest_force_eV_per_A": 0.061}, "run_times": ["structure search with the learned potential PET-MAD and D3 (176 atoms): 246 s on 16 vCPUs (AMD EPYC).", "r²SCAN+rVV10 potentials and edges of a bulk crystal in our DFT code, 2 runs (8 to 12 atoms): 6 to 7 s each on 16 vCPUs (AMD EPYC).", "HSE06 band edges of a bulk crystal in our DFT code, 2 runs (8 to 12 atoms): 10 to 15 s each on 16 vCPUs (AMD EPYC, Intel Xeon).", "r²SCAN+rVV10 relaxation of a slab in our DFT code, 3 runs (80 to 176 atoms): 113 to 1,167 s each on 16 vCPUs (AMD EPYC, Intel Xeon).", "r²SCAN+rVV10 single point of a slab in our DFT code, 3 runs (80 to 176 atoms): 50 to 330 s each on 16 vCPUs (Intel Xeon)."]}